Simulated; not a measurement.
{"material": "C2/c Ta₆S(10-1) on P4₂/nmc HfO₂(001)", "family": "metals on semiconductors and insulators", "design": {"substrate": "HfO2 P4_2/nmc", "film": "Ta6S", "fit": 1}, "method": "One abrupt interface between two stoichiometric slabs in vacuum, at 0 K, with the film strained to the substrate. Indices are on the axes of each space group's standard setting. Each crystal was relaxed beforehand in r²SCAN+rVV10 in VASP. The learned potential PET-MAD ranked its faces and endings, and with D3 chose the arrangement, and but for magnetic metals and some other magnets set the film's thinning and inner displacements and each slab's far face, which DFT holds as they are. r²SCAN+rVV10 in our DFT code (PAW, 480 eV, dipole correction) relaxed up to 6 Å on each side of the interface, and the same atoms of each slab alone, for up to three pairs of endings. The values are those of the pair with the highest work of separation less the cost of its two cuts, which is the potential's less what the bare slabs gain in DFT. Band edges are those of the unstrained bulk crystals in HSE06, plus any spin–orbit shift from r²SCAN in VASP, lined up by the atoms' potentials in each slab's middle, and followed to the interface along any field there.", "check_against_measurements": {"summary": "The barriers were compared with published measurements on 249 pairs, whatever face was measured and with a pair's two barriers related by its measured gap, and were 0.45 eV off for electrons and 0.53 for holes (root mean square), with the largest misses on wide gaps. Their differences between two substrates under one metal beat predicting none, though for electrons only narrowly without the gaps of over 5 eV, but those between two metals on one substrate didn't: they were 0.44 eV off against 0.38, though 70% of those measured at 0.2 eV or more had the right sign. The works were compared with those of 62 pairs, mostly from liquid drops on ceramics or glass and then raised by 28% (the median by which the solid metals' calculated surface energies exceed their liquids' measured surface tensions), and were 0.76 J/m² too high on average, most of all on nitrides, SiC and diamond, and their differences were worse than predicting none (1.04 against 0.54 J/m²). The dipole is unchecked. Where two metals' barriers were calculated to differ by 0.65 eV or more, the measured difference was typically a third of that, so a ranking of metals is the calculation's, and may not hold in real contacts. The 25 electron barriers that were calculated at 0.6 eV or less, with 1.5 eV or more for holes, were 0.5 eV too low on average. About a fifth of the library was added after this comparison: most of its magnets, ordered alloys and semimetals, every crystal of over 24 atoms, and those with Pr, Nd or a noble gas. Eleven electron barriers with those metals, seven of them Cr's, were then 0.77 eV off, or 0.43 without Cr on BN, which was 2.2 eV too low. Three more were stopped unfinished.", "properties": {"electron barrier": {"bar": "missed, with an error in a change of substrate of 0.63 eV, against a bar of 0.40 and 1.31 for predicting no change", "least_change_taken_as_resolved": "0.65 eV"}, "hole barrier": {"bar": "missed, with an error in a change of substrate of 0.80 eV, against a bar of 0.40 and 1.71 for predicting no change", "least_change_taken_as_resolved": "0.8 eV"}}, "failed": {"a barrier's change between two metals on one substrate": "an error of 0.44 eV, against a bar of 0.40 and 0.38 for predicting no change", "work of separation": "an error in a change of 1.04 J/m², against a bar of 0.45 and 0.54 for predicting no change"}}, "known_limit": "Against measurements of liquid metals on crystals with a gap, this method's works of separation did worse than predicting no change. They are those of ideal, clean faces, and can be many times the measured ones, above all on diamond, SiC and nitrides.", "warnings": ["Only those faces of Ta₆S that have small cells were tried, so it may have one of lower energy.", "Nothing tests how far the two crystals would react in time, or whether this interface could be grown. Other faces, endings or oxygen contents can give very different values."], "substrate": {"formula": "HfO2", "space_group": "P4_2/nmc", "lattice_lengths_A": [3.564, 3.564, 5.152], "face": "(001)", "cells_in_the_ending": 1, "outer_planes_before_relaxing": "O, Hf at 1.0 Å, O at 2.1 Å, O at 2.6 Å", "on_the_relaxed_bare_face": "each element's outermost atom lies at a depth of 0.0 Å for O and 0.9 Å for Hf", "hse06_gap_eV": 6.3, "r2scan_rvv10_gap_without_spin_orbit_coupling_eV": 5.16, "spin_orbit_coupling_included": true, "bare_ionisation_energy_eV": 9.08, "bare_electron_affinity_eV": 2.77}, "film": {"formula": "Ta6S", "space_group": "C2/c", "lattice_lengths_A": [14.161, 5.256, 14.791], "face": "(10-1)", "cells_in_the_ending": 1, "outer_planes_before_relaxing": "Ta₂, Ta₂ at 0.3 Å, Ta₂S₂ at 0.8 Å, Ta₂ at 1.2 Å", "on_the_relaxed_bare_face": "each element's outermost atom lies at a depth of 0.0 Å for Ta and 0.3 Å for S", "note": "The lattice lengths are the unstrained crystal's, and the bare levels the strained film's.", "bare_work_function_eV": 3.86}, "fit": "1 cell of Ta₆S(10-1) on 6 of HfO₂(001), with [010] along [110], in 76.2 Å² and 182 atoms; the film is strained by +1.5% and −4.1% in the plane and +1.7% along its normal", "values": {"electron_barrier_eV": 1.5, "hole_barrier_eV": 4.8, "work_of_separation_J_per_m2": 2.21, "shortest_distance_across_A": 2.07, "interface_dipole_eV": -0.41}, "standard_errors": {}, "definitions": {"electron_barrier_eV": "The substrate's conduction edge less the Fermi level.", "hole_barrier_eV": "The Fermi level less the substrate's valence edge.", "work_of_separation_J_per_m2": "The energy to part the interface into two relaxed slabs, with the film still strained.", "shortest_distance_across_A": "The shortest distance between an atom of the substrate and one of the film.", "interface_dipole_eV": "How far joining raises the film's levels against the substrate's, from where a common vacuum level puts them."}, "search": ["the learned potential PET-MAD, with D3's dispersion, relaxed 32 placings, and has a work of separation of 2.29 J/m² for this one", "HfO₂ ends, before relaxing and in one cell of its face, in O, Hf at 1.0 Å, O at 2.1 Å, O at 2.6 Å", "Ta₆S ends, before relaxing and in one cell of its face, in Ta₂, Ta₂ at 0.3 Å, Ta₂S₂ at 0.8 Å, Ta₂ at 1.2 Å"], "other_endings": [], "bonding": "shortest distance across 2.07 Å (Ta–O, the film's atom first); contacts within 1.17 times their covalent radii and 0.7 Å of both atoms' shortest: Ta–O 11.8 per nm² at 2.07–2.35 Å, S–Hf 2.6 per nm² at 2.86–3.17 Å", "structure": {"cell_A": [[3.564, 3.564, 0.0], [-10.693, 10.693, 0.0], [0.0, 0.0, 43.2]], "symbols": "O Hf O O Hf O O Hf O O Hf O O Hf O O Hf O O Hf O O Hf O O Hf O O Hf O O Hf O O Hf O O Hf O O Hf O O Hf O O Hf O O Hf O O Hf O O Hf O O Hf O O Hf O O Hf O O Hf O O Hf O O Hf O O Hf O O Hf O O Hf O O Hf O O Hf O O Hf O O Hf O O Hf O O Hf O O Hf O O Hf O O Hf O O Hf O O Hf O O Hf O O Hf O O Hf O Ta Ta Ta Ta S S Ta Ta Ta Ta Ta Ta Ta Ta Ta Ta Ta Ta Ta Ta Ta Ta S S Ta Ta Ta Ta Ta Ta Ta Ta S S Ta Ta Ta Ta Ta Ta Ta Ta Ta Ta Ta Ta Ta Ta Ta Ta S S Ta Ta Ta Ta", "substrate_atoms": 126, "positions_from_the_learned_potential_A": [[-5.37, 7.14, 6.53], [-5.37, 8.92, 7.47], [-7.15, 8.92, 8.41], [-5.37, 7.14, 9.14], [-3.59, 10.69, 10.11], [-7.13, 8.91, 11.11], [-5.34, 7.13, 11.71], [-5.35, 8.91, 12.72], [-7.13, 8.91, 13.76], [-5.35, 7.13, 14.26], [-7.13, 7.13, 15.3], [-7.13, 8.91, 16.34], [-5.35, 7.13, 16.84], [-5.35, 8.91, 17.87], [-7.12, 9.07, 18.87], [-5.41, 7.26, 19.47], [-3.58, 10.68, 20.5], [-7.46, 8.93, 21.35], [-5.27, 7.31, 22.12], [-4.94, 9.01, 23.24], [-6.92, 9.14, 23.88], [-5.37, 10.7, 6.53], [-5.37, 12.48, 7.47], [-7.15, 12.48, 8.41], [-5.37, 10.7, 9.14], [-7.15, 10.69, 10.11], [-7.13, 12.48, 11.11], [-5.34, 10.69, 11.71], [-8.91, 8.91, 12.72], [-7.13, 12.47, 13.76], [-5.35, 10.69, 14.26], [-7.13, 10.69, 15.3], [-7.13, 12.47, 16.34], [-5.35, 10.69, 16.84], [-8.91, 8.91, 17.87], [-7.13, 12.49, 18.96], [-5.28, 10.76, 19.39], [-7.07, 10.66, 20.34], [-7.25, 12.31, 21.53], [-5.33, 10.52, 21.96], [-5.22, 12.32, 22.99], [-6.96, 11.92, 23.97], [-1.81, 3.57, 6.53], [-1.8, 5.35, 7.47], [-3.59, 5.36, 8.41], [-1.8, 3.57, 9.14], [-0.02, 7.13, 10.11], [-3.57, 5.35, 11.11], [-1.78, 3.56, 11.71], [-1.78, 5.35, 12.72], [-3.56, 5.35, 13.76], [-1.78, 3.56, 14.26], [-3.56, 3.56, 15.3], [-3.56, 5.35, 16.34], [-1.78, 3.56, 16.84], [-1.78, 5.35, 17.87], [-3.56, 5.59, 18.92], [-1.81, 3.75, 19.46], [-3.52, 3.54, 20.55], [-3.43, 5.5, 21.57], [-1.84, 3.58, 22.05], [-1.8, 5.3, 23.1], [-3.42, 5.75, 24.23], [-1.81, 7.14, 6.53], [-1.8, 8.92, 7.47], [-3.59, 8.92, 8.41], [-1.8, 7.14, 9.14], [-3.59, 7.13, 10.11], [-3.57, 8.91, 11.11], [-1.78, 7.13, 11.71], [-5.35, 5.35, 12.72], [-3.56, 8.91, 13.76], [-1.78, 7.13, 14.26], [-3.56, 7.13, 15.3], [-3.56, 8.91, 16.34], [-1.78, 7.13, 16.84], [-5.35, 5.35, 17.87], [-3.57, 8.95, 18.99], [-1.74, 7.32, 19.62], [-3.62, 7.21, 20.4], [-3.29, 8.91, 21.63], [-1.35, 7.18, 22.48], [-5.09, 5.52, 23.09], [-3.2, 9.38, 24.26], [-8.94, 10.7, 6.53], [1.76, 1.79, 7.47], [-0.02, 1.79, 8.41], [-8.93, 10.7, 9.14], [3.54, 3.56, 10.11], [-0.0, 1.78, 11.11], [-8.91, 10.69, 11.71], [1.78, 1.78, 12.72], [0.0, 1.78, 13.76], [-8.91, 10.69, 14.26], [0.0, 0.0, 15.3], [0.0, 1.78, 16.34], [-8.91, 10.69, 16.84], [1.78, 1.78, 17.87], [-0.0, 2.01, 18.87], [-8.97, 10.79, 19.56], [-7.16, 14.14, 20.59], [-0.15, 1.77, 21.44], [-9.29, 10.63, 22.42], [-8.79, 12.37, 23.2], [0.01, 1.95, 24.03], [1.76, 3.57, 6.53], [1.76, 5.35, 7.47], [-0.02, 5.36, 8.41], [1.76, 3.57, 9.14], [-0.02, 3.56, 10.11], [-0.0, 5.35, 11.11], [1.78, 3.56, 11.71], [-1.78, 1.78, 12.72], [0.0, 5.35, 13.76], [1.78, 3.56, 14.26], [0.0, 3.56, 15.3], [0.0, 5.35, 16.34], [1.78, 3.56, 16.84], [-1.78, 1.78, 17.87], [0.0, 5.5, 18.94], [1.82, 3.69, 19.52], [-0.03, 3.52, 20.41], [0.08, 5.29, 21.5], [1.87, 3.43, 22.24], [1.8, 5.32, 22.96], [-0.02, 4.78, 24.0], [-4.09, 6.36, 36.67], [-10.09, 11.06, 36.66], [-7.38, 11.84, 36.56], [-1.31, 7.22, 36.57], [-5.7, 9.97, 36.41], [0.55, 5.53, 36.4], [1.31, 3.2, 35.9], [-3.37, 9.22, 35.9], [-2.11, 4.45, 35.66], [-8.18, 9.08, 35.66], [-5.6, 7.82, 34.69], [-0.85, 1.87, 34.68], [-7.09, 13.35, 34.24], [-2.82, 6.92, 34.24], [-4.58, 5.11, 34.2], [-8.84, 11.55, 34.2], [-6.1, 10.65, 33.94], [-0.12, 5.94, 33.94], [1.04, 3.4, 32.85], [-3.57, 9.48, 32.85], [-2.18, 4.57, 32.53], [-8.29, 9.15, 32.53], [-5.9, 8.58, 32.4], [-1.62, 2.16, 32.39], [-4.35, 6.73, 31.94], [0.24, 0.62, 31.94], [-7.57, 12.17, 31.61], [-1.65, 7.43, 31.61], [0.14, 5.62, 30.67], [-5.78, 10.36, 30.67], [-6.67, 7.51, 30.31], [-0.57, 2.95, 30.35], [-5.11, 5.66, 29.87], [1.35, 1.4, 29.95], [-8.82, 9.65, 29.74], [-2.7, 5.11, 29.75], [2.16, 3.73, 29.49], [-3.89, 8.31, 29.39], [-1.3, 7.17, 28.35], [-7.32, 11.81, 28.34], [-6.45, 9.06, 27.99], [-2.15, 2.76, 28.08], [-0.35, 4.51, 28.01], [-4.65, 10.82, 27.97], [-5.41, 6.38, 27.58], [0.49, 1.72, 27.76], [-8.95, 9.76, 26.78], [-2.84, 5.3, 26.39], [2.04, 3.88, 26.58], [-4.1, 8.5, 26.23], [-1.68, 7.71, 25.98], [-8.47, 12.14, 26.06], [0.14, 5.99, 25.64], [-6.34, 10.65, 25.53], [-7.02, 7.7, 25.43], [-0.75, 3.15, 25.5]], "relaxed_positions_A": [[-5.37, 7.14, 6.53], [-5.37, 8.92, 7.47], [-7.15, 8.92, 8.41], [-5.37, 7.14, 9.14], [-3.59, 10.69, 10.11], [-7.13, 8.91, 11.11], [-5.34, 7.13, 11.71], [-5.35, 8.91, 12.72], [-7.13, 8.91, 13.76], [-5.35, 7.13, 14.26], [-7.13, 7.13, 15.3], [-7.13, 8.91, 16.34], [-5.35, 7.13, 16.84], [-5.35, 8.91, 17.87], [-7.12, 9.01, 18.85], [-5.41, 7.19, 19.43], [-3.57, 10.67, 20.52], [-7.4, 8.92, 21.34], [-5.26, 7.28, 22.06], [-4.93, 8.97, 23.21], [-6.88, 9.1, 23.83], [-5.37, 10.7, 6.53], [-5.37, 12.48, 7.47], [-7.15, 12.48, 8.41], [-5.37, 10.7, 9.14], [-7.15, 10.69, 10.11], [-7.13, 12.48, 11.11], [-5.34, 10.69, 11.71], [-8.91, 8.91, 12.72], [-7.13, 12.47, 13.76], [-5.35, 10.69, 14.26], [-7.13, 10.69, 15.3], [-7.13, 12.47, 16.34], [-5.35, 10.69, 16.84], [-8.91, 8.91, 17.87], [-7.13, 12.4, 18.89], [-5.27, 10.69, 19.39], [-7.08, 10.65, 20.35], [-7.23, 12.3, 21.47], [-5.26, 10.54, 21.97], [-5.2, 12.33, 23.02], [-6.94, 11.81, 23.88], [-1.81, 3.57, 6.53], [-1.8, 5.35, 7.47], [-3.59, 5.36, 8.41], [-1.8, 3.57, 9.14], [-0.02, 7.13, 10.11], [-3.57, 5.35, 11.11], [-1.78, 3.56, 11.71], [-1.78, 5.35, 12.72], [-3.56, 5.35, 13.76], [-1.78, 3.56, 14.26], [-3.56, 3.56, 15.3], [-3.56, 5.35, 16.34], [-1.78, 3.56, 16.84], [-1.78, 5.35, 17.87], [-3.57, 5.53, 18.89], [-1.85, 3.64, 19.43], [-3.52, 3.54, 20.6], [-3.43, 5.48, 21.53], [-1.81, 3.57, 22.02], [-1.82, 5.27, 23.14], [-3.46, 5.74, 24.2], [-1.81, 7.14, 6.53], [-1.8, 8.92, 7.47], [-3.59, 8.92, 8.41], [-1.8, 7.14, 9.14], [-3.59, 7.13, 10.11], [-3.57, 8.91, 11.11], [-1.78, 7.13, 11.71], [-5.35, 5.35, 12.72], [-3.56, 8.91, 13.76], [-1.78, 7.13, 14.26], [-3.56, 7.13, 15.3], [-3.56, 8.91, 16.34], [-1.78, 7.13, 16.84], [-5.35, 5.35, 17.87], [-3.56, 8.88, 18.94], [-1.72, 7.22, 19.59], [-3.62, 7.18, 20.39], [-3.28, 8.87, 21.58], [-1.32, 7.15, 22.5], [-5.1, 5.51, 23.1], [-3.21, 9.37, 24.21], [-8.94, 10.7, 6.53], [1.76, 1.79, 7.47], [-0.02, 1.79, 8.41], [-8.93, 10.7, 9.14], [3.54, 3.56, 10.11], [-0.0, 1.78, 11.11], [-8.91, 10.69, 11.71], [1.78, 1.78, 12.72], [0.0, 1.78, 13.76], [-8.91, 10.69, 14.26], [0.0, 0.0, 15.3], [0.0, 1.78, 16.34], [-8.91, 10.69, 16.84], [1.78, 1.78, 17.87], [-0.0, 1.95, 18.85], [-8.98, 10.71, 19.52], [-7.14, 14.17, 20.64], [-0.06, 1.8, 21.44], [-9.24, 10.62, 22.38], [-8.79, 12.37, 23.22], [0.04, 1.95, 24.03], [1.76, 3.57, 6.53], [1.76, 5.35, 7.47], [-0.02, 5.36, 8.41], [1.76, 3.57, 9.14], [-0.02, 3.56, 10.11], [-0.0, 5.35, 11.11], [1.78, 3.56, 11.71], [-1.78, 1.78, 12.72], [0.0, 5.35, 13.76], [1.78, 3.56, 14.26], [0.0, 3.56, 15.3], [0.0, 5.35, 16.34], [1.78, 3.56, 16.84], [-1.78, 1.78, 17.87], [-0.01, 5.36, 18.89], [1.84, 3.6, 19.52], [-0.04, 3.52, 20.4], [0.14, 5.27, 21.44], [1.99, 3.44, 22.29], [1.81, 5.34, 23.0], [-0.01, 4.79, 23.93], [-4.09, 6.41, 36.67], [-10.1, 11.1, 36.67], [-7.39, 11.88, 36.57], [-1.31, 7.27, 36.57], [-5.71, 10.01, 36.41], [0.54, 5.57, 36.4], [1.3, 3.25, 35.9], [-3.37, 9.27, 35.9], [-2.12, 4.5, 35.66], [-8.18, 9.13, 35.66], [-5.61, 7.86, 34.69], [-0.86, 1.92, 34.68], [-7.09, 13.4, 34.24], [-2.83, 6.97, 34.24], [-4.59, 5.16, 34.2], [-8.84, 11.6, 34.2], [-6.1, 10.7, 33.95], [-0.13, 5.99, 33.94], [1.04, 3.45, 32.85], [-3.57, 9.53, 32.85], [-2.19, 4.61, 32.53], [-8.3, 9.19, 32.53], [-5.9, 8.62, 32.4], [-1.63, 2.21, 32.39], [-4.35, 6.78, 31.94], [0.23, 0.66, 31.94], [-7.58, 12.22, 31.61], [-1.66, 7.48, 31.62], [0.14, 5.67, 30.67], [-5.78, 10.4, 30.67], [-6.67, 7.54, 30.31], [-0.56, 3.0, 30.33], [-5.1, 5.68, 29.85], [1.35, 1.44, 29.94], [-8.81, 9.7, 29.75], [-2.69, 5.15, 29.73], [2.19, 3.78, 29.45], [-3.9, 8.38, 29.39], [-1.29, 7.2, 28.31], [-7.33, 11.84, 28.34], [-6.45, 9.09, 27.98], [-2.13, 2.8, 28.05], [-0.33, 4.57, 27.99], [-4.68, 10.87, 27.97], [-5.43, 6.43, 27.56], [0.52, 1.78, 27.72], [-8.99, 9.82, 26.79], [-2.82, 5.31, 26.38], [2.08, 3.93, 26.53], [-4.11, 8.59, 26.23], [-1.72, 7.73, 25.95], [-8.36, 12.23, 26.04], [0.13, 6.06, 25.59], [-6.39, 10.63, 25.51], [-7.0, 7.7, 25.43], [-0.71, 3.23, 25.47]], "largest_force_eV_per_A": 0.072}, "run_times": ["structure search with the learned potential PET-MAD and D3 (182 atoms): 624 s on 16 vCPUs (AMD EPYC).", "r²SCAN+rVV10 potentials and edges of a bulk crystal in our DFT code (6 atoms): 4 s on 16 vCPUs (AMD EPYC).", "HSE06 band edges of a bulk crystal in our DFT code (6 atoms): 7 s on 16 vCPUs (AMD EPYC).", "r²SCAN+rVV10 relaxation of a slab in our DFT code, 3 runs (56 to 182 atoms): 159 to 2,290 s each on 16 vCPUs (Intel Xeon).", "r²SCAN+rVV10 single point of a slab in our DFT code, 3 runs (56 to 182 atoms): 66 to 514 s each on 16 vCPUs (Intel Xeon)."]}